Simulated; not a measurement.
{"series": "Pairs of C on a site of O with a defect on a site of O in monoclinic ZrO2, at the charge +2", "what_changes": "the partner", "about": "These values are gathered from the members' own records, and the series may have further members that aren't given here. A pair of members is compared in the methods that have both. The methods disagree on it if two put it in opposite orders, each by more than any stated margin, and it's otherwise too close to tell if one is within that margin. Signs are counted likewise. A percentage is null where the mean size is within the margin. Agreement between methods doesn't show that they're right.", "quantities": [{"quantity": "the relaxation volume with the Fermi level tied to the conduction band's edge, in Å³", "methods_and_checks": ["Plane-wave PAW DFT, from supercells' stresses, with each method on its own lattice. Against measurements, and as a share of their mean size, HSE06 missed the volumes of 12 dopants in Si, Ge, GaAs and diamond by 20% on average, the pressure shifts of 16 levels in Si, Ge, GaAs and InP by 19%, and the traceless dipoles of 6 defects in Si and diamond by 26%, with every clear sign right. Most of those levels' shifts are largely the band's own. No other host was checked, and so no oxide or nitride."], "members": [{"member": "C on a site of O", "HSE06": 2.7, "DD-r²SCAN": 3.0, "r²SCAN": 2.9}, {"member": "N on a site of O", "HSE06": 1.8, "DD-r²SCAN": 1.7, "r²SCAN": 1.8}], "agreement": {"margin": 0.7, "all methods": {"on_each_member's_sign": {"agree": 2, "disagree": 0}, "on_each_pair's_order": {"agree": 1, "disagree": 0}}, "DD-r²SCAN against HSE06": {"on_each_member's_sign": {"agree": 2, "disagree": 0}, "on_each_pair's_order": {"agree": 1, "disagree": 0}, "mean_difference": 0.1, "mean_absolute_difference_as_percent_of_the_mean_size": 8.9, "mean_absolute_difference_in_changes_between_members_as_percent_of_their_mean_size": 44.4}, "r²SCAN against HSE06": {"on_each_member's_sign": {"agree": 2, "disagree": 0}, "on_each_pair's_order": {"agree": 1, "disagree": 0}, "mean_difference": 0.1, "mean_absolute_difference_as_percent_of_the_mean_size": 4.4, "mean_absolute_difference_in_changes_between_members_as_percent_of_their_mean_size": 22.2}}}]}